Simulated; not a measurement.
{"series": "Pairs of a vacancy of Al with a defect on a site of Al in rhombohedral LaAlO3, at the charge -2", "what_changes": "the partner", "about": "These values are gathered from the members' own records, and the series may have further members that aren't given here. A pair of members is compared in the methods that have both. The methods disagree on it if two put it in opposite orders, each by more than any stated margin, and it's otherwise too close to tell if one is within that margin. Signs are counted likewise. A percentage is null where the mean size is within the margin. Agreement between methods doesn't show that they're right.", "quantities": [{"quantity": "the relaxation volume with the Fermi level tied to the valence band's edge, in Å³", "methods_and_checks": ["Plane-wave PAW DFT, from supercells' stresses, with each method on its own lattice. Against measurements, and as a share of their mean size, HSE06 missed the volumes of 12 dopants in Si, Ge, GaAs and diamond by 20% on average, the pressure shifts of 16 levels in Si, Ge, GaAs and InP by 19%, and the traceless dipoles of 6 defects in Si and diamond by 26%, with every clear sign right. Most of those levels' shifts are largely the band's own. No other host was checked, and so no oxide or nitride."], "members": [{"member": "Hf on a site of Al", "HSE06": 24.1, "DD-r²SCAN": 23.5, "r²SCAN": 23.2}, {"member": "Mg on a site of Al", "HSE06": 13.5, "DD-r²SCAN": 12.7, "r²SCAN": 12.7}, {"member": "Si on a site of Al", "HSE06": 4.0, "DD-r²SCAN": 3.6, "r²SCAN": 3.6}], "agreement": {"margin": 0.7, "all methods": {"on_each_member's_sign": {"agree": 3, "disagree": 0}, "on_each_pair's_order": {"agree": 3, "disagree": 0}}, "DD-r²SCAN against HSE06": {"on_each_member's_sign": {"agree": 3, "disagree": 0}, "on_each_pair's_order": {"agree": 3, "disagree": 0}, "mean_difference": -0.6, "mean_absolute_difference_as_percent_of_the_mean_size": 4.3, "mean_absolute_difference_in_changes_between_members_as_percent_of_their_mean_size": 2.0}, "r²SCAN against HSE06": {"on_each_member's_sign": {"agree": 3, "disagree": 0}, "on_each_pair's_order": {"agree": 3, "disagree": 0}, "mean_difference": -0.7, "mean_absolute_difference_as_percent_of_the_mean_size": 5.0, "mean_absolute_difference_in_changes_between_members_as_percent_of_their_mean_size": 2.5}}}]}